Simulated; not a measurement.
{"formula": "Fr2RbZnF6", "space_group": "Fm-3m", "property": "magnetocrystalline anisotropy and orbital moments", "method": {"name": "r²SCAN with spin–orbit coupling, by second variation with a local stand-in for r²SCAN's exchange–correlation kernel in the spins' response", "program": "dft", "known_error": "On 20 ferromagnetic metals in our tests, given their measured structures and orders, it had the measured easy direction for 15 and the anisotropy constant within a factor of two for 10, but another order can reverse its sign."}, "notes": ["These values belong to the calculated collinear order, which may well not be the real one, and another order would have others.", "The finest k-mesh has 216 points, with 115 empty bands and a smearing of 0.1 eV.", "By its cubic symmetry the crystal has no anisotropy of second order.", "The remaining notes are on the crystal's structure and ground state.", "Nearly all the compounds of Fr from which the hull is built are copies of like elements' compounds, so a missing competing phase is likelier than usual.", "Without a U, r²SCAN can turn an insulating oxide or halide with moments into a metal.", "r²SCAN can give a metal moments that are too large, or that the real one lacks, and can choose the wrong order."], "caution": "The crystal's structure or ground state is in some doubt; see the notes after the results.", "values": {"anisotropy_constant_MJ_per_m3": null}, "structure": {"cell": {"a": 9.256}, "sites": [["Fr", "8c", 0.25, 0.25, 0.25], ["Rb", "4a", 0, 0, 0], ["Zn", "4b", 0.5, 0.5, 0.5], ["F", "24e", 0.2894, 0, 0]], "relaxed_in": "r²SCAN", "starting_structure": "a guess, made by putting other elements into another crystal's structure, with its cell estimated from like compounds, by learned potentials and a fit to DFT's volumes"}, "ground_state": {"method": "r²SCAN", "program": "dft", "energy_above_hull_meV_per_atom": 0, "magnetic_order": "ferromagnetic", "kind_of_order_is_decided_in_this_method": false}, "notes_on_the_results": {"notes": ["None of the figures below is given as a value, since it is an oxide or a halide that comes out as a metal, which is often false and then spoils the anisotropy.", "Spin–orbit coupling is added to the collinear state by second variation. In r²SCAN the spin moments within atomic spheres are Zn 0.27, F 0.12 μB. The net spin moment gives μ₀M = 0.06 T.", "Orbital moments within atomic spheres, in second variation, with the spins along a, and positive where parallel to the atom's spin: Zn 0.022 μB.", "The remaining notes are on the crystal's structure and ground state.", "The magnetic order is undecided, since the lowest states are too close to rank with confidence.", "The Zn ions lie on a symmetry axis and, by a rough count from the net moment, may have their d level partly filled. Uniform strains that split it led to no clearly lower state, but no run started from a Jahn–Teller distortion that alternates from ion to ion. So r²SCAN could have missed a gap that needs such a distortion, or an order of the orbitals or charges."]}, "run_times": {"this_property": ["r²SCAN single point with force-theorem magnetic anisotropy (10 atoms, 6×6×6 k-mesh, spin-polarised): 72 s on 4 vCPUs (Intel Xeon)."]}}